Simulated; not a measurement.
{"material": "P-6m2 MoP(0001) on R-3m Bi₂Te₂S(0001)", "family": "metals on semiconductors and insulators", "design": {"substrate": "Bi2Te2S", "film": "MoP", "fit": 1}, "method": "One abrupt interface between two stoichiometric slabs in vacuum, at 0 K, with the film strained to the substrate. Indices are on the axes of each space group's standard setting. Each crystal was relaxed beforehand in r²SCAN+rVV10 in VASP. The learned potential PET-MAD ranked its faces and endings, and with D3 chose the arrangement, and but for magnetic metals and some other magnets set the film's thinning and inner displacements and each slab's far face, which DFT holds as they are. r²SCAN+rVV10 in our DFT code (PAW, 480 eV, dipole correction) relaxed up to 6 Å on each side of the interface, and the same atoms of each slab alone, for up to three pairs of endings. The values are those of the pair with the highest work of separation less the cost of its two cuts, which is the potential's less what the bare slabs gain in DFT. Band edges are those of the unstrained bulk crystals in HSE06, plus any spin–orbit shift, lined up by the atoms' potentials in each slab's middle, and followed to the interface along any field there. The spin–orbit shifts of Bi₂Te₂S are HSE06's own, on that build. They're how far the whole zone's edges move, against the mean potential, when the coupling is turned on.", "check_against_measurements": {"summary": "The barriers were compared with published measurements on 249 pairs, whatever face was measured and with a pair's two barriers related by its measured gap, and were 0.45 eV off for electrons and 0.53 for holes (root mean square), with the largest misses on wide gaps. Their differences between two substrates under one metal beat predicting none, though for electrons only narrowly without the gaps of over 5 eV, but those between two metals on one substrate didn't: they were 0.44 eV off against 0.38, though 70% of those measured at 0.2 eV or more had the right sign. The works were compared with those of 62 pairs, mostly from liquid drops on ceramics or glass and then raised by 28% (the median by which the solid metals' calculated surface energies exceed their liquids' measured surface tensions), and were 0.76 J/m² too high on average, most of all on nitrides, SiC and diamond, and their differences were worse than predicting none (1.04 against 0.54 J/m²). The dipole is unchecked. Where two metals' barriers were calculated to differ by 0.65 eV or more, the measured difference was typically a third of that, so a ranking of metals is the calculation's, and may not hold in real contacts. The 25 electron barriers that were calculated at 0.6 eV or less, with 1.5 eV or more for holes, were 0.5 eV too low on average. About a fifth of the library was added after this comparison: most of its magnets, ordered alloys and semimetals, every crystal of over 24 atoms, and those with Pr, Nd or a noble gas. Eleven electron barriers with those metals, seven of them Cr's, were then 0.77 eV off, or 0.43 without Cr on BN, which was 2.2 eV too low. Three more were stopped unfinished.", "properties": {"electron barrier": {"bar": "missed, with an error in a change of substrate of 0.63 eV, against a bar of 0.40 and 1.31 for predicting no change", "least_change_taken_as_resolved": "0.65 eV"}, "hole barrier": {"bar": "missed, with an error in a change of substrate of 0.80 eV, against a bar of 0.40 and 1.71 for predicting no change", "least_change_taken_as_resolved": "0.8 eV"}}, "failed": {"a barrier's change between two metals on one substrate": "an error of 0.44 eV, against a bar of 0.40 and 0.38 for predicting no change", "work of separation": "an error in a change of 1.04 J/m², against a bar of 0.45 and 0.54 for predicting no change"}}, "known_limit": "Against measurements of liquid metals on crystals with a gap, this method's works of separation did worse than predicting no change. They are those of ideal, clean faces, and can be many times the measured ones, above all on diamond, SiC and nitrides. Our DFT code often warns that a k-mesh, which is shifted off Γ, lacks the crystal's symmetry. For 107 bulk crystals with that warning, the HSE06 gaps were within 0.1 eV of VASP's. Its effect on the slabs is untested.", "warnings": ["Nothing tests how far the two crystals would react in time, or whether this interface could be grown. Other faces, endings or oxygen contents can give very different values."], "caution": "Some of these results are doubtful; see the notes after them.", "substrate": {"formula": "Bi2Te2S", "space_group": "R-3m", "lattice_lengths_A": [4.259, 4.259, 30.581], "face": "(0001)", "cells_in_the_ending": 1, "outer_planes_before_relaxing": "Te, Bi at 1.8 Å", "on_the_relaxed_bare_face": "each element's outermost atom lies at a depth of 0.0 Å for Te, 1.8 Å for Bi and 3.5 Å for S", "hse06_gap_eV": 0.14, "r2scan_rvv10_gap_without_spin_orbit_coupling_eV": 0.61, "spin_orbit_coupling_included": true, "bare_ionisation_energy_eV": 5.33, "bare_electron_affinity_eV": 5.19}, "film": {"formula": "MoP", "space_group": "P-6m2", "lattice_lengths_A": [3.229, 3.229, 3.18], "face": "(0001)", "cells_in_the_ending": 1, "outer_planes_before_relaxing": "Mo, P at 1.6 Å", "on_the_relaxed_bare_face": "each element's outermost atom lies at a depth of 0.0 Å for Mo and 1.4 Å for P", "note": "The lattice lengths are the unstrained crystal's, and the bare levels the strained film's.", "bare_work_function_eV": 4.25}, "fit": "7 cells of MoP(0001) on 4 of Bi₂Te₂S(0001), with [5-4-10] along [1-210], in 62.8 Å² and 116 atoms; the film is strained by −0.3% and −0.3% in the plane and +0.3% along its normal", "values": {"electron_barrier_eV": null, "hole_barrier_eV": null, "work_of_separation_J_per_m2": 2.24, "shortest_distance_across_A": 2.66, "interface_dipole_eV": null}, "standard_errors": {"electron_barrier_eV": null, "hole_barrier_eV": null, "interface_dipole_eV": null}, "definitions": {"electron_barrier_eV": "The substrate's conduction edge less the Fermi level.", "hole_barrier_eV": "The Fermi level less the substrate's valence edge.", "work_of_separation_J_per_m2": "The energy to part the interface into two relaxed slabs, with the film still strained.", "shortest_distance_across_A": "The shortest distance between an atom of the substrate and one of the film.", "interface_dipole_eV": "How far joining raises the film's levels against the substrate's, from where a common vacuum level puts them.", "standard_errors": "Rough allowances for tied endings, a field in a slab, charge in r²SCAN's bands or a semimetal's gap on the k-mesh. They aren't statistical, and leave out the method's own error."}, "search": ["the learned potential PET-MAD, with D3's dispersion, relaxed 32 placings of 2 pairs of endings, and has a work of separation of 2.33 J/m² for this one", "Bi₂Te₂S ends, before relaxing and in one cell of its face, in Te, Bi at 1.8 Å", "MoP ends, before relaxing and in one cell of its face, in Mo, P at 1.6 Å"], "other_endings": [], "bonding": "shortest distance across 2.66 Å (Mo–Te, the film's atom first); contacts within 1.17 times their covalent radii and 0.7 Å of both atoms' shortest: Mo–Te 19.1 per nm² at 2.66–2.85 Å", "structure": {"cell_A": [[8.518, 0.0, 0.0], [-4.259, 7.377, 0.0], [0.0, 0.0, 56.0]], "symbols": "Te Bi S Bi Te Te Bi S Bi Te Te Bi S Bi Te Te Bi S Bi Te Te Bi S Bi Te Te Bi S Bi Te Te Bi S Bi Te Te Bi S Bi Te Te Bi S Bi Te Te Bi S Bi Te Te Bi S Bi Te Te Bi S Bi Te P Mo P Mo P Mo P Mo P Mo P Mo P Mo P Mo P Mo P Mo P Mo P Mo P Mo P Mo P Mo P Mo P Mo P Mo P Mo P Mo P Mo P Mo P Mo P Mo P Mo P Mo P Mo P Mo", "substrate_atoms": 60, "positions_from_the_learned_potential_A": [[2.14, 3.69, 7.16], [2.13, 1.24, 8.93], [0.0, 2.46, 10.67], [2.13, 3.69, 12.4], [2.13, 1.23, 14.17], [-0.0, 2.46, 17.35], [0.0, 0.0, 19.13], [2.13, 1.23, 20.86], [-0.0, 2.46, 22.59], [0.0, 0.0, 24.37], [2.13, 1.23, 27.55], [0.0, 2.46, 29.32], [4.19, 7.38, 30.97], [2.87, 1.85, 32.82], [-0.04, 0.57, 35.78], [4.27, 0.0, 7.16], [0.01, 4.92, 8.93], [-2.12, 6.15, 10.67], [-0.0, 7.38, 12.4], [0.0, 4.92, 14.17], [-2.13, 6.15, 17.35], [-2.13, 3.69, 19.13], [-0.0, 4.92, 20.86], [-2.13, 6.15, 22.59], [-2.13, 3.69, 24.37], [-0.0, 4.92, 27.55], [-2.13, 6.15, 29.32], [6.34, 3.75, 31.05], [-1.07, 2.99, 33.38], [-1.66, 5.68, 35.76], [-2.12, 3.69, 7.16], [6.39, 1.24, 8.93], [4.26, 2.46, 10.67], [6.39, 3.69, 12.4], [6.39, 1.23, 14.17], [4.26, 2.46, 17.35], [4.26, 0.0, 19.13], [6.39, 1.23, 20.86], [4.26, 2.46, 22.59], [4.26, 0.0, 24.37], [6.39, 1.23, 27.55], [4.26, 2.46, 29.32], [4.45, 0.23, 31.32], [6.67, 0.08, 32.91], [4.91, 1.12, 35.71], [0.01, 0.0, 7.16], [4.26, 4.92, 8.93], [2.13, 6.15, 10.67], [4.26, 7.38, 12.4], [4.26, 4.92, 14.17], [2.13, 6.15, 17.35], [2.13, 3.69, 19.13], [4.26, 4.92, 20.86], [2.13, 6.15, 22.59], [2.13, 3.69, 24.37], [4.26, 4.92, 27.55], [2.13, 6.15, 29.32], [2.06, 3.55, 30.99], [4.72, 4.2, 33.24], [2.35, 3.63, 35.65], [1.24, 6.87, 48.84], [6.72, 0.89, 47.25], [1.24, 6.87, 45.66], [6.72, 0.9, 44.06], [1.24, 6.87, 42.46], [6.72, 0.91, 40.88], [1.26, 6.87, 39.27], [6.66, 0.93, 37.76], [3.07, 1.6, 48.84], [4.29, 3.0, 47.25], [3.07, 1.6, 45.66], [4.29, 3.01, 44.06], [3.07, 1.6, 42.46], [4.28, 3.01, 40.86], [3.04, 1.58, 39.19], [4.2, 2.91, 37.67], [-1.8, 5.81, 48.84], [-0.58, 7.22, 47.25], [-1.8, 5.81, 45.66], [-0.58, 7.22, 44.06], [-1.8, 5.82, 42.46], [-0.59, 7.22, 40.88], [-1.79, 5.8, 39.26], [-0.5, 7.2, 37.76], [0.63, 3.7, 48.84], [1.85, 5.11, 47.25], [0.63, 3.71, 45.66], [1.85, 5.11, 44.06], [0.64, 3.71, 42.47], [1.87, 5.12, 40.9], [0.64, 3.72, 39.27], [1.81, 5.09, 37.81], [0.03, 0.54, 48.84], [1.24, 1.95, 47.25], [0.03, 0.55, 45.66], [1.24, 1.95, 44.06], [0.03, 0.54, 42.46], [1.25, 1.95, 40.88], [0.05, 0.56, 39.24], [1.23, 2.05, 37.71], [3.68, 4.76, 48.84], [4.89, 6.16, 47.25], [3.68, 4.76, 45.66], [4.89, 6.17, 44.06], [3.68, 4.76, 42.46], [4.9, 6.16, 40.87], [3.69, 4.77, 39.17], [4.94, 6.19, 37.72], [6.11, 2.65, 48.84], [-1.19, 4.06, 47.25], [6.11, 2.65, 45.66], [-1.19, 4.06, 44.06], [6.1, 2.66, 42.46], [-1.2, 4.05, 40.9], [6.08, 2.69, 39.21], [-1.14, 4.06, 37.79]], "relaxed_positions_A": [[2.14, 3.69, 7.16], [2.13, 1.24, 8.93], [0.0, 2.46, 10.67], [2.13, 3.69, 12.4], [2.13, 1.23, 14.17], [0.0, 2.46, 17.35], [0.0, 0.0, 19.13], [2.13, 1.23, 20.86], [0.0, 2.46, 22.59], [0.0, 0.0, 24.37], [2.13, 1.23, 27.55], [0.0, 2.46, 29.32], [4.24, 7.38, 30.96], [2.84, 1.83, 32.85], [-0.05, 0.59, 35.75], [4.27, 0.0, 7.16], [0.01, 4.92, 8.93], [-2.12, 6.15, 10.67], [0.0, 7.38, 12.4], [0.0, 4.92, 14.17], [-2.13, 6.15, 17.35], [-2.13, 3.69, 19.13], [0.0, 4.92, 20.86], [-2.13, 6.15, 22.59], [-2.13, 3.69, 24.37], [0.0, 4.92, 27.55], [-2.13, 6.15, 29.32], [6.34, 3.74, 31.01], [-1.07, 3.0, 33.34], [-1.66, 5.66, 35.67], [-2.12, 3.69, 7.16], [6.39, 1.24, 8.93], [4.26, 2.46, 10.67], [6.39, 3.69, 12.4], [6.39, 1.23, 14.17], [4.26, 2.46, 17.35], [4.26, 0.0, 19.13], [6.39, 1.23, 20.86], [4.26, 2.46, 22.59], [4.26, 0.0, 24.37], [6.39, 1.23, 27.55], [4.26, 2.46, 29.32], [4.46, 0.23, 31.33], [6.67, 0.09, 32.92], [4.91, 1.1, 35.66], [0.01, 0.0, 7.16], [4.26, 4.92, 8.93], [2.13, 6.15, 10.67], [4.26, 7.38, 12.4], [4.26, 4.92, 14.17], [2.13, 6.15, 17.35], [2.13, 3.69, 19.13], [4.26, 4.92, 20.86], [2.13, 6.15, 22.59], [2.13, 3.69, 24.37], [4.26, 4.92, 27.55], [2.13, 6.15, 29.32], [2.07, 3.55, 31.0], [4.7, 4.19, 33.2], [2.37, 3.66, 35.6], [1.24, 6.86, 48.79], [6.72, 0.89, 47.2], [1.24, 6.87, 45.61], [6.72, 0.9, 44.01], [1.25, 6.87, 42.41], [6.73, 0.91, 40.83], [1.27, 6.87, 39.24], [6.66, 0.93, 37.72], [3.07, 1.59, 48.79], [4.29, 3.0, 47.2], [3.07, 1.6, 45.61], [4.29, 3.0, 44.01], [3.07, 1.6, 42.41], [4.28, 3.0, 40.81], [3.05, 1.57, 39.12], [4.23, 2.91, 37.63], [-1.8, 5.81, 48.79], [-0.58, 7.22, 47.2], [-1.8, 5.81, 45.61], [-0.58, 7.22, 44.01], [-1.8, 5.82, 42.42], [-0.58, 7.23, 40.83], [-1.82, 5.81, 39.22], [-0.47, 7.15, 37.71], [0.64, 3.7, 48.79], [1.85, 5.11, 47.2], [0.64, 3.71, 45.61], [1.85, 5.11, 44.01], [0.63, 3.71, 42.42], [1.86, 5.11, 40.85], [0.61, 3.73, 39.24], [1.81, 5.09, 37.78], [0.03, 0.54, 48.79], [1.25, 1.95, 47.2], [0.03, 0.54, 45.61], [1.25, 1.95, 44.01], [0.03, 0.55, 42.42], [1.26, 1.95, 40.82], [0.06, 0.55, 39.2], [1.23, 2.1, 37.67], [3.68, 4.76, 48.79], [4.9, 6.16, 47.2], [3.68, 4.76, 45.61], [4.9, 6.17, 44.01], [3.68, 4.76, 42.42], [4.89, 6.16, 40.83], [3.68, 4.76, 39.16], [4.91, 6.15, 37.66], [6.11, 2.65, 48.79], [-1.19, 4.05, 47.2], [6.11, 2.65, 45.61], [-1.19, 4.06, 44.01], [6.1, 2.65, 42.42], [-1.2, 4.06, 40.86], [6.09, 2.68, 39.2], [-1.18, 4.08, 37.76]], "largest_force_eV_per_A": 0.074}, "notes_on_the_results": {"warnings": ["Spin–orbit coupling may close or invert Bi₂Te₂S's gap, so its edges may be out by a few tenths of an eV.", "The Fermi level has reached r²SCAN's own conduction band, whose carriers hold it back, so the barriers are less sure. The edges are read just behind the relaxed atoms.", "The joined cell has rearranged, moving an atom of Te in Bi₂Te₂S by 2.7 Å, and another search could end elsewhere.", "The comparison with measurements had no search of the whole zone, and took every spin–orbit shift from r²SCAN, so it doesn't test how the edges of Bi₂Te₂S are found here."], "why_null": "Values of electron_barrier_eV, hole_barrier_eV and interface_dipole_eV that aren't known to be sound are left out."}, "run_times": ["structure search with the learned potential PET-MAD and D3 (116 atoms): 253 s on 16 vCPUs (AMD EPYC).", "r²SCAN+rVV10 potentials and edges of a bulk crystal in our DFT code (5 atoms): 14 s on 16 vCPUs (AMD EPYC).", "HSE06 band edges of a bulk crystal in our DFT code (5 atoms): 16 s on 16 vCPUs (AMD EPYC).", "r²SCAN+rVV10 relaxation of a slab in our DFT code, 3 runs (56 to 116 atoms): 33 to 317 s each on 16 vCPUs (AMD EPYC).", "r²SCAN+rVV10 single point of a slab in our DFT code, 3 runs (56 to 116 atoms): 27 to 275 s each on 16 vCPUs (AMD EPYC).", "HSE06 band edges of Bi₂Te₂S, at listed points and over the zone, in our DFT code (5 atoms): 21 s on 16 vCPUs (Intel Xeon).", "HSE06 band edges of Bi₂Te₂S over the zone, without and with spin–orbit coupling, each started from r²SCAN, in our DFT code (5 atoms): 418 s on 16 vCPUs (Intel Xeon)."]}